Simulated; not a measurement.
{"film": "amorphous InGaZnO₄ of low density (5.53 g/cm³)", "defect": "two H in an oxygen vacancy", "series": "Pairs of H in oxygen vacancies in amorphous InGaZnO₄ of low density (5.53 g/cm³), from site to site", "method": "Plane-wave PAW DFT in our DFT code, at the one k-point (¼, ¼, ¼) and at the film's own fixed lattice. r²SCAN found the structures, with the middle of a smooth cutoff at 330 eV in the searches and then at 540 eV. HSE06, DD-PBE0 and HISS are single points at those structures, at 510 eV. DD-PBE0 has 1/ε∞ = 0.292 of exact exchange, by the film's calculated ε∞, and HISS is a double range-separated hybrid. An even number of electrons was relaxed without spin, and then tested for a lower magnetic state in r²SCAN, but in the hybrids only at saddles with a narrow gap. \"HSE06, relaxed\" is no single point, but has each structure converged again in HSE06. At each charge DFT relaxed starting structures about the site, and for a full shell that stayed there a learned potential proposed more. The lowest form at the site was taken, which needn't be the lowest in the cell. Where hops were searched, it then settled, step by step, into any lower minimum that it reaches with its electrons kept, either over less than 0.2 eV or, if that minimum is no hop away, by a way no higher than its lowest hop. Values are for the settled form unless they say otherwise. At charge 0 only forms with both H on metals were searched, and others may lie lower. At +2, which was searched less widely, the pair is H₂, or one H on metal with a hydroxyl near it. A hop moves an O or H by over 1.5 Å to another site, or changes what an H is bonded to. It keeps any trapped electrons at every minimum and saddle on its way, and in r²SCAN has a barrier back of at least 0.15 eV. Its barrier is r²SCAN's highest saddle over the start, with no zero-point energy or correction for images. Where it has several, those within 0.1 eV of that one were tested too, and some lower ones, as where its prefactor is large. Its rate adds the waiting time over any of them that lengthens the wait by a quarter or more in some method. An untested one may still be the slowest. A rate is along that one way, and counts no time in any minimum but the start. A hop's end may fall further. A single hop may be undone, so these aren't the activation energies of diffusion. Climbing-image nudged elastic bands (NEBs) ran towards the likeliest neighbouring minima. A saddle was sought at each hump, and any that converged was relaxed down both sides, until saddles, or NEBs with no hump, joined the two ends, or a few rounds had run. The lowest hops found are given, with each sort of end in turn. Rates are from harmonic transition-state theory with quantum modes and no thermal expansion, times Skodje and Truhlar's tunnelling factor for a parabolic barrier. A prefactor is one saddle's rate divided by exp(−barrier/kT), so it includes the zero-point energy, which the barrier leaves out. Every method's rate has r²SCAN's prefactor, in which any other mode within 15 cm⁻¹ of zero counts as 15. The modes are the whole cell's, at the lower cutoff. Structures and charges are r²SCAN's. In, Ga and Zn count as bonded to O within 2.65, 2.35 and 2.5 Å, and to H within 2.45, 2.2 and 2.25. A bond to O is broken or made if it passes that by 0.15 Å on both sides. Coordinates are in Å from the O, the vacant site, the H or the middle of two H.", "film's_making": "The film is modelled by 8 cubic, periodic and stoichiometric cells of 168 atoms, with no surface and no hydrogen of their own. A learned potential cooled each from a melt, at 10 K/ps from 1,900 to 700 K, in a swollen box that it then released, which left it less dense, with wider voids. r²SCAN relaxed the cells to zero pressure, though a cube keeps a shear stress of about 1 GPa, and aged them: it put a vacancy (neutral, and +2) or a proton at each O, or a hydride beside each metal atom, relaxed, undid that and relaxed again, and kept any form that was over 0.04 eV lower with no O–O or metal–metal bond. A wider search can still find lower ones. A sputtered or ALD film isn't made so, and its structure may differ.", "known_errors": "At 34 sites r²SCAN's search was repeated with twice the effort and another seed. Of their 50 lowest barriers, 37 stayed within 0.05 eV. The rest moved by a median of 24%, and three several-fold, mostly as the defect began in another form. At the full cutoff and with opposite finite differences, 12 hops' r²SCAN prefactors moved by 0.08 of a decade (root mean square; 20%), but the harmonic approximation itself wasn't tested. Converged again in cells eight times as large, in r²SCAN at the lower cutoff, 61 barriers moved by 0.10 eV (root mean square; 12% of their mean), and most where the defect rearranges the film widely. Nine more had saddles whose filled level lay over r²SCAN's conduction edge or within 0.3 eV of it, and at least four of those ionised. Even with their electrons kept at the defect, the nine fell by 25% on average (17% in HSE06 at those structures), and two by over 75%. At the same structures, 31 r²SCAN barriers differed in VASP by 0.05 eV (root mean square; 6%). Against the RPA at the same structures, 36 barriers of defects with H were on average 12% lower in r²SCAN, and 7 to 8% in HSE06 and DD-PBE0, while HISS's scattered by 12%. For 24 of bare vacancies, the root mean square difference was 5% in HSE06 and DD-PBE0, 10% in r²SCAN and 14% in HISS.", "lab_check": "We found no measured barrier or rate that is known to be this defect's, so these values are unchecked. Models of films' anneals and transistors' drift that were built on like calculations have missed their tests against measurements.", "cell": {"atoms": "In24 Ga24 Zn24 O96", "side_Å": 13.09, "film's_density_g/cm³": 5.53}, "site": "cell 5, site 152 (In2Zn2), an O that was chosen at random, apart from its cell's others", "charges": [{"charge": "0", "start": {"vacant_O_site_in_the_perfect_film": {"its_metals_(and_how_many_O_each_has)": "Zn at 2.07 Å (4 O), In at 2.09 Å (5 O), In at 2.15 Å (5 O), Zn at 2.17 Å (5 O)", "Bader_charge_e": -1.28, "electron's_potential_energy_over_the_mean_at_O_eV": 0.23}, "hydrogen_is": "two H on metals", "hydrogen": [{"nearest_O_Å": 2.616, "its_metals": "In at 1.81 Å (4 O), Zn at 1.88 Å (3 O)", "other_H_Å": 2.614, "Bader_charge_e": -0.44}, {"nearest_O_Å": 2.552, "its_metals": "In at 1.69 Å (4 O)", "other_H_Å": 2.614, "Bader_charge_e": -0.27}]}, "search": "31 relaxations at neighbouring places, 22 NEBs and 26 saddles", "ionising": "It can give electrons to the conduction band, as it becomes H₂. In r²SCAN the lowest such way found has its top 1.24 eV over the start. That is only an upper bound, and has no rate, since the band lies well over its true edge at this k-point.", "hops": [{"hop": "from two H on metals to one H on metal and a hydroxyl", "saddles_on_the_way": 1, "H_moves_Å": [0.19, 2.72], "film's_change": {"furthest_move": "O by 0.85 Å", "move_over_0.5_Å": "1 O and 1 Zn", "bonds_broken": "1 In–O and 1 Zn–O", "bonds_made": "1 In–O and 2 Zn–O"}, "saddle": {"its_unstable_mode_moves_most": "H", "hydrogen": [{"nearest_O_Å": 2.669, "its_metals": "In at 1.82 Å (4 O), Zn at 1.83 Å (3 O)", "other_H_Å": 3.127, "Bader_charge_e": -0.44}, {"nearest_O_Å": 1.401, "next_O_Å": 2.83, "between_those_O_Å": 3.27, "nearest_O's_metals": "Ga at 1.87 Å (4 O), Zn at 2.05 Å (4 O), In at 2.33 Å (6 O)", "its_metals": "In at 1.83 Å (3 O)", "other_H_Å": 3.127, "Bader_charge_e": 0.07}], "atoms_within_3.5_Å_of_the_moving_H_xyz": "H 0.00 0.00 0.00; O -0.20 -1.28 0.54; In 0.74 1.65 0.27; Zn -2.21 -0.90 0.48; Ga 1.30 -2.30 0.10; O -2.65 0.29 -0.95; In 0.67 -0.78 2.65; O -0.30 -1.05 -2.63; O 1.40 1.19 2.32; O 2.53 1.53 -0.93; H -2.03 2.20 0.92; O 2.53 -1.80 -1.10; Ga -2.15 -0.59 -2.48; Ga 3.05 -0.10 -1.60; O 2.14 -2.10 1.79", "imaginary_wavenumber_cm⁻¹": 973}, "end": {"hydrogen_is": "one H on metal and a hydroxyl", "hydrogen": [{"nearest_O_Å": 2.634, "its_metals": "In at 1.81 Å (4 O), Zn at 1.83 Å (3 O)", "other_H_Å": 4.314, "Bader_charge_e": -0.44}, {"nearest_O_Å": 0.991, "next_O_Å": 1.77, "between_those_O_Å": 2.73, "nearest_O's_metals": "Ga at 1.89 Å (4 O), Zn at 2.32 Å (4 O), In at 2.57 Å (6 O)", "other_H_Å": 4.314, "Bader_charge_e": 0.61}], "trapped_electrons": {"of_the_highest_filled_level": "In with 3 O has 35% (and gains 0.89 e)"}}, "end_over_the_start_eV": {"r²SCAN": 0.5, "HSE06": 0.61, "DD-PBE0": 0.74, "HISS": 1.04, "HSE06, relaxed": 0.59}, "barrier_eV": {"r²SCAN": 0.98, "HSE06": 1.13, "DD-PBE0": 1.22, "HISS": 1.48, "HSE06, relaxed": 1.12}, "barrier's_range_across_methods": {"eV": 0.5, "percent_of_their_mean": 42}, "zero-point_change_eV": -0.11, "rates": {"100 °C": {"prefactor_THz": 1400.0, "log10_of_the_rate_per_second": {"r²SCAN": 2.0, "HSE06": 0.0, "DD-PBE0": -1.3, "HISS": -4.8, "HSE06, relaxed": 0.0}, "range_in_decades": 6.7, "H's_rate_over_D's": 2.6}, "250 °C": {"prefactor_THz": 550.0, "log10_of_the_rate_per_second": {"r²SCAN": 5.3, "HSE06": 3.9, "DD-PBE0": 3.0, "HISS": 0.5, "HSE06, relaxed": 4.0}, "range_in_decades": 4.8, "H's_rate_over_D's": 1.9}, "400 °C": {"prefactor_THz": 360.0, "log10_of_the_rate_per_second": {"r²SCAN": 7.2, "HSE06": 6.1, "DD-PBE0": 5.4, "HISS": 3.5, "HSE06, relaxed": 6.2}, "range_in_decades": 3.7, "H's_rate_over_D's": 1.7}}, "notes": ["At the end, in r²SCAN, the highest filled level lies over the conduction edge or within 0.3 eV of it, so in a larger cell the band may take its electrons."]}, {"hop": "H moves among the metals", "saddles_on_the_way": 1, "H_moves_Å": [4.01, 2.23], "film's_change": {"furthest_move": "Zn by 0.77 Å", "move_over_0.5_Å": "1 Zn"}, "saddle": {"its_unstable_mode_moves_most": "H", "hydrogen": [{"nearest_O_Å": 2.483, "its_metals": "Zn at 1.56 Å (3 O)", "other_H_Å": 3.066, "Bader_charge_e": -0.38}, {"nearest_O_Å": 2.551, "its_metals": "In at 1.85 Å (4 O), In at 2.21 Å (4 O), Zn at 2.24 Å (4 O)", "other_H_Å": 3.066, "Bader_charge_e": -0.45}], "atoms_within_3.5_Å_of_the_moving_H_xyz": "H 0.00 0.00 0.00; Zn 0.74 -0.13 -1.37; O -1.33 0.86 -1.91; O 0.36 -1.59 2.03; O 2.41 -0.94 -0.70; Ga -2.45 -0.40 -1.17; In -0.40 -2.69 0.51; O 1.67 1.14 1.89; O -2.27 -1.70 0.09; In 2.27 -0.91 1.55; Zn -1.05 2.56 -1.03; H 0.60 -2.82 -1.04; O 0.96 -0.39 -3.27; Ga 2.25 2.47 0.78", "imaginary_wavenumber_cm⁻¹": 188}, "end": {"hydrogen_is": "two H on metals", "hydrogen": [{"nearest_O_Å": 2.297, "its_metals": "Zn at 1.59 Å (3 O), Zn at 1.88 Å (4 O)", "other_H_Å": 4.559, "Bader_charge_e": -0.44}, {"nearest_O_Å": 2.558, "its_metals": "In at 1.86 Å (4 O), In at 2.07 Å (4 O)", "other_H_Å": 4.559, "Bader_charge_e": -0.44}]}, "end_over_the_start_eV": {"r²SCAN": 0.37, "HSE06": 0.5, "DD-PBE0": 0.54, "HISS": 0.69, "HSE06, relaxed": 0.5}, "barrier_eV": {"r²SCAN": 1.13, "HSE06": 1.25, "DD-PBE0": 1.28, "HISS": 1.39, "HSE06, relaxed": 1.25}, "barrier's_range_across_methods": {"eV": 0.27, "percent_of_their_mean": 21}, "zero-point_change_eV": -0.05, "rates": {"100 °C": {"prefactor_THz": 24.0, "log10_of_the_rate_per_second": {"r²SCAN": -1.8, "HSE06": -3.5, "DD-PBE0": -3.9, "HISS": -5.5, "HSE06, relaxed": -3.5}, "range_in_decades": 3.6, "H's_rate_over_D's": 1.4}, "250 °C": {"prefactor_THz": 18.0, "log10_of_the_rate_per_second": {"r²SCAN": 2.4, "HSE06": 1.2, "DD-PBE0": 0.9, "HISS": -0.2, "HSE06, relaxed": 1.2}, "range_in_decades": 2.6, "H's_rate_over_D's": 1.3}, "400 °C": {"prefactor_THz": 15.0, "log10_of_the_rate_per_second": {"r²SCAN": 4.8, "HSE06": 3.8, "DD-PBE0": 3.6, "HISS": 2.7, "HSE06, relaxed": 3.8}, "range_in_decades": 2.0, "H's_rate_over_D's": 1.3}}}, {"hop": "from two H on metals to H₂", "saddles_on_the_way": 1, "H_moves_Å": [2.91, 0.9], "film's_change": {"furthest_move": "Zn by 0.83 Å", "move_over_0.5_Å": "1 Zn and 1 O", "bonds_broken": "1 Zn–O", "bonds_made": "2 Zn–O"}, "saddle": {"its_unstable_mode_moves_most": "H", "hydrogen": [{"nearest_O_Å": 2.34, "its_metals": "In at 2.20 Å (4 O), In at 2.21 Å (4 O)", "other_H_Å": 0.937, "Bader_charge_e": -0.01}, {"nearest_O_Å": 2.36, "its_metals": "In at 1.85 Å (4 O)", "other_H_Å": 0.937, "Bader_charge_e": -0.22}], "atoms_within_3.5_Å_of_the_moving_H_xyz": "H 0.00 0.00 0.00; H 0.56 0.00 -0.75; In -1.02 -0.04 1.94; In 2.20 -0.15 0.09; O -1.27 -1.31 -1.46; Zn -0.78 -2.26 0.17; Zn 0.09 2.46 0.26; O 1.62 1.81 1.04; O 1.40 -2.34 0.29; O 0.29 2.30 -1.68; Zn -2.82 -0.31 -1.92; O 2.71 -0.44 2.08; O -1.98 -2.17 1.82", "imaginary_wavenumber_cm⁻¹": 569}, "end": {"hydrogen_is": "H₂", "hydrogen": [{"nearest_O_Å": 2.199, "other_H_Å": 0.752, "Bader_charge_e": 0.01}, {"nearest_O_Å": 2.412, "other_H_Å": 0.752, "Bader_charge_e": -0.01}], "trapped_electrons": {"of_the_highest_filled_level": "In with 4 O has 23% (and gains 0.77 e), Zn with 3 O has 11% (and gains 0.23 e), In with 4 O has 4% (and gains 0.12 e)", "closest_of_those_metals": "In–Zn at 2.84 Å, against 3.31 in the perfect film"}}, "end_over_the_start_eV": {"r²SCAN": 0.28, "HSE06": 0.38, "DD-PBE0": 0.46, "HISS": 0.64}, "barrier_eV": {"r²SCAN": 1.22, "HSE06": 1.33, "DD-PBE0": 1.4, "HISS": 1.56, "HSE06, relaxed": 1.33}, "barrier's_range_across_methods": {"eV": 0.33, "percent_of_their_mean": 24}, "zero-point_change_eV": -0.03, "rates": {"100 °C": {"prefactor_THz": 38.0, "log10_of_the_rate_per_second": {"r²SCAN": -3.0, "HSE06": -4.4, "DD-PBE0": -5.3, "HISS": -7.4, "HSE06, relaxed": -4.4}, "range_in_decades": 4.5, "H's_rate_over_D's": 1.5}, "250 °C": {"prefactor_THz": 31.0, "log10_of_the_rate_per_second": {"r²SCAN": 1.7, "HSE06": 0.7, "DD-PBE0": 0.0, "HISS": -1.5, "HSE06, relaxed": 0.6}, "range_in_decades": 3.2, "H's_rate_over_D's": 1.4}, "400 °C": {"prefactor_THz": 29.0, "log10_of_the_rate_per_second": {"r²SCAN": 4.3, "HSE06": 3.5, "DD-PBE0": 3.0, "HISS": 1.8, "HSE06, relaxed": 3.5}, "range_in_decades": 2.5, "H's_rate_over_D's": 1.4}}, "notes": ["At the end, relaxing in HSE06 led to another structure, with a move of 0.6 Å, so that has no value."]}]}], "note_on_the_runs": "A run of rough relaxations has up to four, with the time of all and the steps of the longest.", "run_times": ["rough r²SCAN relaxations of a search, in our DFT code, 8 runs (169 atoms): 280 to 617 s each on 8 vCPUs (AMD EPYC).", "rough r²SCAN bands, with their saddles and descents, in our DFT code, 22 runs (169 atoms): 105 to 2,415 s each on 8 vCPUs (AMD EPYC, Intel Xeon).", "r²SCAN saddle search and single point, in our DFT code, 4 runs (169 atoms): 322 to 434 s each on 8 vCPUs (AMD EPYC).", "single points in HSE06, DD-PBE0, HISS, with the search for lower states, in our DFT code, 6 runs (169 atoms): 40 to 115 s each on one H200.", "HSE06 saddle search and single point, in our DFT code, 3 runs (169 atoms): 31 to 70 s each on one H200.", "r²SCAN relaxation and single point, in our DFT code, 3 runs (169 atoms): 330 to 548 s each on 8 vCPUs (AMD EPYC, Intel Xeon).", "HSE06 relaxation and single point, in our DFT code, 3 runs (169 atoms): 26 to 31 s each on one H200.", "the whole cell's rough r²SCAN force constants, by finite differences, in our DFT code, 4 runs (169 atoms): 190 to 229 s each on one H200."]}